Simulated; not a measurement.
{"material": "Pm-3m BaNbO₃(100) on P-42m AgIn₅Se₈(001)", "family": "metals on semiconductors and insulators", "design": {"substrate": "AgIn5Se8", "film": "BaNbO3", "fit": 1}, "method": "One abrupt interface between two stoichiometric slabs in vacuum, at 0 K, with the film strained to the substrate. Each crystal was relaxed beforehand in r²SCAN+rVV10 in VASP. The learned potential PET-MAD ranked its faces and endings, and with D3 chose the arrangement, and but for a ferromagnet set the film's thinning and inner displacements and each slab's far face, which DFT holds as they are. r²SCAN+rVV10 in our DFT code (PAW, 480 eV, dipole correction) relaxed up to 6 Å on each side of the interface, and the same atoms of each slab alone, for up to three pairs of endings. The values are those of the pair with the highest work of separation less what its two cuts cost in the potential. Band edges are those of the unstrained bulk crystals in HSE06, plus any spin–orbit shift from r²SCAN in VASP, lined up by the atoms' potentials in each slab's middle, and followed to the interface along any field there.", "check_against_measurements": {"summary": "The barriers were compared with published measurements on 249 pairs, whatever face was measured and with a pair's two barriers related by its measured gap, and were 0.45 eV off for electrons and 0.53 for holes (root mean square), with the largest misses on wide gaps. Their differences between two substrates under one metal beat predicting none, though for electrons only narrowly without the gaps of over 5 eV, but those between two metals on one substrate didn't: they were 0.44 eV off against 0.38, though 70% of those measured at 0.2 eV or more had the right sign. The works were compared with those of 62 pairs, mostly from liquid drops on ceramics or glass and then raised by 28% (the median by which the solid metals' calculated surface energies exceed their liquids' measured surface tensions), and were 0.76 J/m² too high on average, most of all on nitrides, SiC and diamond, and their differences were worse than predicting none (1.04 against 0.54 J/m²). The dipole is unchecked. Where two metals' barriers were calculated to differ by 0.65 eV or more, the measured difference was typically a third of that, so a ranking of metals is the calculation's, and may not hold in real contacts. The 25 electron barriers that were calculated at 0.6 eV or less, with 1.5 eV or more for holes, were 0.5 eV too low on average. About a fifth of the library was added after this comparison: most of its magnets, ordered alloys and semimetals, every crystal of over 24 atoms, and those with Pr, Nd or a noble gas. Eleven electron barriers with those metals, seven of them Cr's, were then 0.77 eV off, or 0.43 without Cr on BN, which was 2.2 eV too low. Three more were stopped unfinished.", "properties": {"electron barrier": {"bar": "missed, with an error in a change of substrate of 0.63 eV, against a bar of 0.40 and 1.31 for predicting no change", "least_change_taken_as_resolved": "0.65 eV"}, "hole barrier": {"bar": "missed, with an error in a change of substrate of 0.80 eV, against a bar of 0.40 and 1.71 for predicting no change", "least_change_taken_as_resolved": "0.8 eV"}}, "failed": {"a barrier's change between two metals on one substrate": "an error of 0.44 eV, against a bar of 0.40 and 0.38 for predicting no change", "work of separation": "an error in a change of 1.04 J/m², against a bar of 0.45 and 0.54 for predicting no change"}}, "known_limit": "Against measurements of liquid metals on crystals with a gap, this method's works of separation did worse than predicting no change. They are those of ideal, clean faces, and can be many times the measured ones, above all on diamond, SiC and nitrides. Where a line on other endings gives only their values, their warnings weren't printed. Such an ending may have a field, charge in its bands, next to no gap or rearranged atoms, as about half of those in a test of junctions did.", "warnings": ["AgIn₅Se₈'s bare levels, and so the dipole, are those of its partly filled plane, and may be far from a real surface's.", "Nothing tests whether the two crystals would react, or whether this interface could be grown. Other faces, endings or oxygen contents can give very different values."], "caution": "Some of these results are doubtful; see the notes after them.", "substrate": {"formula": "AgIn5Se8", "space_group": "P-42m", "lattice_lengths_A": [5.809, 5.809, 11.733], "face": "(001)", "cells_in_the_ending": 2, "outer_planes_before_relaxing": "Ag, Se₄ at 1.4 Å, In₄ at 2.9 Å", "hse06_gap_eV": 1.18, "spin_orbit_coupling_included": true, "bare_ionisation_energy_eV": 6.03, "bare_electron_affinity_eV": 4.85}, "film": {"formula": "BaNbO3", "space_group": "Pm-3m", "lattice_lengths_A": [4.087, 4.087, 4.087], "face": "(100)", "cells_in_the_ending": 1, "outer_planes_before_relaxing": "BaO, NbO₂ at 2.0 Å", "bare_work_function_eV": 2.29}, "fit": "4 cells of BaNbO₃(100) on 2 of AgIn₅Se₈(001), with [011] along [010], in 67.5 Å² and 116 atoms; the film is strained by +0.5% and +0.5% in the plane and −0.1% along its normal", "values": {"electron_barrier_eV": -0.16, "hole_barrier_eV": 1.34, "work_of_separation_J_per_m2": 1.07, "shortest_distance_across_A": 3.2, "interface_dipole_eV": -2.4}, "standard_errors": {"electron_barrier_eV": 0.2, "hole_barrier_eV": 0.2}, "definitions": {"electron_barrier_eV": "The substrate's conduction edge less the Fermi level.", "hole_barrier_eV": "The Fermi level less the substrate's valence edge.", "work_of_separation_J_per_m2": "The energy to part the interface into two relaxed slabs, with the film still strained.", "shortest_distance_across_A": "The shortest distance between an atom of the substrate and one of the film.", "interface_dipole_eV": "How far joining raises the film's levels against the substrate's, from where a common vacuum level puts them.", "standard_errors": "Rough allowances for tied endings, a field in a slab or charge in r²SCAN's bands. They aren't statistical, and leave out the method's own error."}, "search": ["the learned potential PET-MAD, with D3's dispersion, relaxed 32 placings of 2 pairs of endings, and has a work of separation of 1.25 J/m² for this one", "AgIn₅Se₈(001) is made neutral by a partly filled outer plane, and ends, before relaxing and in 2 cells of its face, in Ag, Se₄ at 1.4 Å, In₄ at 2.9 Å", "BaNbO₃ ends, before relaxing and in one cell of its face, in BaO, NbO₂ at 2.0 Å"], "other_endings": ["in the same DFT with BaNbO₃ ending in NbO₂, BaO at 2.0 Å, which ranks 0.09 J/m² behind: electron barrier −0.40 eV, hole barrier 1.58 eV, dipole −2.03 eV and work of separation 0.99 J/m²"], "bonding": "shortest distance across 3.20 Å (Ba–Se, the film's atom first); contacts within 1.17 times their covalent radii and 0.7 Å of both atoms' shortest: Ba–Se 11.9 per nm² at 3.20–3.55 Å, Ba–Ag 1.5 per nm² at 3.44 Å", "structure": {"cell_A": [[0.0, 5.809, 0.0], [-11.618, 0.0, 0.0], [0.0, 0.0, 48.0]], "symbols": "Ag Se Se Se Se In In In In Se Se Se Se In In Se Se Se Se In In In In Se Se Se Se Ag Ag Se Se Se Se In In In In Se Se Se Se In In Se Se Se Se In In In In Se Se Se Se Ag Nb O O Ba O Nb O O Ba O Nb O O Ba O Nb O O Ba O Nb O O Ba O Nb O O Ba O Nb O O Ba O Nb O O Ba O Nb O O Ba O Nb O O Ba O Nb O O Ba O Nb O O Ba O", "substrate_atoms": 56, "positions_from_the_learned_potential_A": [[-0.0, 0.0, 6.91], [-1.73, 1.73, 7.11], [-4.37, 4.37, 7.04], [-7.25, 1.46, 7.05], [-9.89, 4.08, 7.11], [-11.62, 2.91, 8.65], [-3.01, 5.8, 8.6], [-5.81, 2.91, 8.55], [-8.6, 0.02, 8.6], [-1.34, 4.53, 10.28], [-4.52, 1.35, 10.3], [-7.1, 4.46, 10.3], [-10.28, 1.29, 10.28], [-2.9, 2.9, 11.61], [-8.71, 2.9, 11.61], [-1.31, 1.31, 12.92], [-4.5, 4.5, 12.92], [-7.11, 1.31, 12.92], [-10.31, 4.5, 12.92], [-2.9, 0.0, 14.6], [0.0, 2.9, 14.6], [-8.71, 0.0, 14.6], [-5.81, 2.9, 14.6], [-1.6, 4.21, 16.12], [-4.21, 1.6, 16.12], [-7.41, 4.21, 16.12], [-10.02, 1.6, 16.12], [0.0, 0.0, 17.48], [-5.81, 0.0, 17.48], [-1.6, 1.6, 18.84], [-4.21, 4.21, 18.84], [-7.41, 1.6, 18.84], [-10.02, 4.21, 18.84], [0.0, 2.9, 20.36], [-2.9, 0.0, 20.36], [-5.81, 2.9, 20.36], [-8.71, 0.0, 20.36], [-1.31, 4.5, 22.04], [-4.5, 1.31, 22.04], [-7.11, 4.5, 22.04], [-10.31, 1.31, 22.04], [-2.9, 2.9, 23.35], [-8.71, 2.9, 23.35], [-1.27, 1.36, 24.79], [-4.45, 4.54, 24.79], [-7.17, 1.27, 24.79], [-10.34, 4.44, 24.8], [-2.77, 5.78, 26.42], [-0.0, 2.9, 26.5], [-8.84, 0.01, 26.42], [-5.8, 2.9, 26.32], [-1.44, 4.35, 28.08], [-4.08, 1.71, 27.93], [-7.52, 4.09, 27.94], [-10.17, 1.46, 28.08], [-5.8, 0.0, 27.69], [-0.01, 2.89, 41.02], [-10.17, 1.44, 41.09], [-1.46, 1.44, 41.09], [-0.01, 5.79, 39.14], [-0.01, 2.89, 39.09], [-0.01, 2.89, 37.04], [-10.17, 1.44, 37.04], [-1.46, 1.44, 37.04], [-0.01, 5.79, 35.0], [-0.01, 2.89, 35.0], [-0.01, 2.89, 32.92], [-10.17, 1.44, 32.98], [-1.46, 1.44, 32.97], [-11.62, 0.0, 30.78], [-0.02, 2.87, 31.0], [-5.82, 2.89, 41.02], [-4.37, 1.44, 41.09], [-7.27, 1.44, 41.09], [-5.82, 5.79, 39.14], [-5.82, 2.89, 39.09], [-5.82, 2.89, 37.04], [-4.36, 1.44, 37.04], [-7.27, 1.44, 37.04], [-5.82, 5.79, 35.01], [-5.82, 2.89, 35.0], [-5.82, 2.89, 32.93], [-4.37, 1.43, 32.98], [-7.27, 1.43, 32.97], [-5.81, 5.79, 30.95], [-5.83, 2.88, 31.01], [-2.92, 5.79, 41.02], [-1.46, 4.34, 41.09], [-4.37, 4.34, 41.09], [-2.92, 2.89, 39.14], [-2.91, 5.79, 39.09], [-2.91, 5.79, 37.04], [-1.46, 4.34, 37.04], [-4.36, 4.34, 37.04], [-2.91, 2.89, 35.0], [-2.91, 5.79, 35.0], [-2.9, 5.8, 32.93], [-1.46, 4.34, 32.97], [-4.37, 4.34, 32.97], [-2.89, 2.91, 30.86], [-2.93, 5.81, 31.01], [-8.73, 5.79, 41.02], [-7.27, 4.34, 41.09], [-10.18, 4.34, 41.09], [-8.73, 2.89, 39.14], [-8.72, 5.79, 39.09], [-8.72, 5.79, 37.04], [-7.27, 4.34, 37.04], [-10.17, 4.34, 37.04], [-8.72, 2.89, 35.0], [-8.73, 5.79, 35.0], [-8.73, 5.79, 32.93], [-7.27, 4.34, 32.98], [-10.18, 4.34, 32.96], [-8.72, 2.87, 30.86], [-8.71, 5.8, 31.01]], "relaxed_positions_A": [[-0.0, 0.0, 6.91], [-1.73, 1.73, 7.11], [-4.37, 4.37, 7.04], [-7.25, 1.46, 7.05], [-9.89, 4.08, 7.11], [-11.62, 2.91, 8.65], [-3.01, 5.8, 8.6], [-5.81, 2.91, 8.55], [-8.6, 0.02, 8.6], [-1.34, 4.53, 10.28], [-4.52, 1.35, 10.3], [-7.1, 4.46, 10.3], [-10.28, 1.29, 10.28], [-2.9, 2.9, 11.61], [-8.71, 2.9, 11.61], [-1.31, 1.31, 12.92], [-4.5, 4.5, 12.92], [-7.11, 1.31, 12.92], [-10.31, 4.5, 12.92], [-2.9, 0.0, 14.6], [0.0, 2.9, 14.6], [-8.71, 0.0, 14.6], [-5.81, 2.9, 14.6], [-1.6, 4.21, 16.12], [-4.21, 1.6, 16.12], [-7.41, 4.21, 16.12], [-10.02, 1.6, 16.12], [0.0, 0.0, 17.48], [-5.81, 0.0, 17.48], [-1.6, 1.6, 18.84], [-4.21, 4.21, 18.84], [-7.41, 1.6, 18.84], [-10.02, 4.21, 18.84], [0.0, 2.9, 20.36], [-2.9, 0.0, 20.36], [-5.81, 2.9, 20.36], [-8.71, 0.0, 20.36], [-1.31, 4.5, 22.04], [-4.5, 1.31, 22.04], [-7.11, 4.5, 22.04], [-10.31, 1.31, 22.04], [-2.9, 2.9, 23.35], [-8.71, 2.9, 23.35], [-1.24, 1.37, 24.72], [-4.28, 4.68, 24.62], [-7.34, 1.13, 24.65], [-10.39, 4.44, 24.71], [-2.7, 5.75, 26.37], [-0.02, 2.91, 26.42], [-8.96, 0.07, 26.38], [-5.83, 2.93, 26.47], [-1.39, 4.31, 28.04], [-3.87, 1.34, 28.19], [-7.83, 4.49, 28.23], [-10.28, 1.51, 28.04], [-5.84, -0.01, 27.4], [-0.02, 2.9, 41.06], [-10.18, 1.45, 41.12], [-1.47, 1.44, 41.12], [-0.02, 5.8, 39.17], [-0.02, 2.89, 39.12], [-0.02, 2.9, 37.07], [-10.18, 1.44, 37.07], [-1.47, 1.44, 37.07], [-0.02, 5.8, 35.02], [-0.02, 2.9, 35.03], [-0.02, 2.9, 32.96], [-10.19, 1.45, 33.06], [-1.47, 1.45, 33.0], [-11.63, -0.01, 30.73], [-0.02, 2.9, 31.06], [-5.83, 2.9, 41.06], [-4.38, 1.45, 41.12], [-7.28, 1.44, 41.12], [-5.83, 5.8, 39.17], [-5.83, 2.89, 39.12], [-5.83, 2.9, 37.07], [-4.37, 1.44, 37.07], [-7.28, 1.44, 37.07], [-5.83, 5.8, 35.02], [-5.83, 2.9, 35.02], [-5.83, 2.9, 32.94], [-4.37, 1.44, 32.98], [-7.27, 1.44, 33.0], [-5.83, 5.8, 30.84], [-5.83, 2.9, 31.04], [-2.93, 5.8, 41.06], [-1.47, 4.35, 41.12], [-4.38, 4.35, 41.12], [-2.93, 2.9, 39.17], [-2.92, 5.8, 39.12], [-2.92, 5.8, 37.07], [-1.47, 4.35, 37.07], [-4.37, 4.35, 37.07], [-2.92, 2.9, 35.02], [-2.93, 5.8, 35.03], [-2.91, 5.8, 32.95], [-1.46, 4.34, 33.05], [-4.38, 4.35, 33.0], [-2.89, 2.93, 30.82], [-2.86, 5.71, 31.08], [-8.74, 5.8, 41.06], [-7.28, 4.35, 41.12], [-10.19, 4.35, 41.12], [-8.74, 2.9, 39.17], [-8.73, 5.8, 39.12], [-8.73, 5.8, 37.07], [-7.28, 4.35, 37.07], [-10.18, 4.35, 37.07], [-8.73, 2.89, 35.02], [-8.73, 5.8, 35.03], [-8.74, 5.8, 32.95], [-7.29, 4.35, 32.98], [-10.18, 4.35, 33.0], [-8.76, 2.86, 30.83], [-8.8, 5.91, 31.08]], "largest_force_eV_per_A": 0.074}, "notes_on_the_results": {"warnings": ["The Fermi level has reached r²SCAN's own conduction band, whose carriers hold it back, so the barriers are less sure. The edges are read just behind the relaxed atoms.", "A negative barrier's size isn't reliable, since the edges were corrected after the charge had settled, and the k-mesh misses the band's extremum. It means that there is little or no barrier, and that the other is about the gap.", "The interface has rearranged, moving an atom of Ag in AgIn₅Se₈ by 1.8 Å. The work includes that, and another search could end elsewhere."]}, "run_times": ["structure search with the learned potential PET-MAD and D3 (116 atoms): 251 s on 16 vCPUs (AMD EPYC).", "r²SCAN+rVV10 potentials and edges of a bulk crystal in our DFT code (14 atoms): 7 s on 16 vCPUs (AMD EPYC).", "HSE06 band edges of a bulk crystal in our DFT code (14 atoms): 17 s on 16 vCPUs (AMD EPYC).", "r²SCAN+rVV10 relaxation of a slab in our DFT code, 2 runs (56 to 116 atoms): 39 to 923 s each on 16 vCPUs (AMD EPYC).", "r²SCAN+rVV10 single point of a slab in our DFT code, 2 runs (56 to 116 atoms): 248 to 512 s each on 16 vCPUs (AMD EPYC, Intel Xeon).", "r²SCAN+rVV10 relaxation of a slab in our DFT code, 3 runs (60 to 116 atoms): 162 to 4,778 s each on 16 vCPUs (AMD EPYC, Intel Xeon).", "r²SCAN+rVV10 single point of a slab in our DFT code, 3 runs (60 to 116 atoms): 156 to 3,174 s each on 16 vCPUs (AMD EPYC, Intel Xeon)."]}